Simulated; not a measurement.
{"property": "nucleation of a metal on a surface: a small cluster, flat against heaped", "metal": "W", "atoms": 6, "substrate": "monolayer 1T-PtSe₂", "series": ["W clusters on monolayer 1T-PtSe₂, by the number of atoms", "Clusters of 6 atoms on monolayer 1T-PtSe₂, by the metal", "Clusters of 6 W atoms, by the substrate"], "slab": "It's one free-standing layer. Its cell has 48 atoms.", "method": "Plane-wave PAW DFT, with a dipole correction, a 2×2 k-mesh and 0.03 eV of Gaussian smearing, from which the energies are extrapolated to none. r²SCAN+rVV10 (cutoff 570 eV) chose the structures. PBEsol (420 eV) and rev-vdW-DF2 (420 eV) relaxed those again wherever they give a value, with no wider search. Each of these has its own lattice constant. HSE06+D3(BJ) (420 eV) gives single points on r²SCAN+rVV10's structures. In the DFT code each final energy had a search for lower electronic states with collinear spins, which doesn't try every magnetic order. There is no spin–orbit, zero-point or thermal term, and no vibrations were calculated. The free atom is in each method's lowest state, which needn't be the real atom's.", "search": "The learned potentials PET-MAD-S v1.6.0 and PET-OMat-S v1.0.0 (with D3) and a third one relaxed 490 random, grown and altered starts, and any that split or came within 4.3 Å of its periodic image was dropped. r²SCAN+rVV10 at 450 eV on a 1×1 k-mesh shifted off Γ began to relax 24 of their low structures, and went on with 6, of which 4 had the full settings. A potential also chose some of the relaxations' steps, but every structure here ends on DFT's own forces (at most 0.06 eV/Å, or 0.08 in the other relaxed methods).", "definitions": "A cluster is heaped if an atom sits on top of others, or stands over 1.2 Å above one and clearly further from the slab, so an upright one counts. Any other is called flat, and can be tilted, puckered or even three-dimensional. Either may be a saddle. One under which a bond of the slab has parted counts apart, as reacted. Reactions, alloying and defects weren't searched for. But for their difference, the energies are of the lower of flat and heaped, and a positive binding is a gain.", "known_errors": "This method missed our own marks against measurements. In r²SCAN+rVV10, dimers' binding on metals had a median error of 47% (0.09 eV; always guessing the measured median gives 34%), too strong in 6 of 14, with the right sign in 10 of 11 changes over 0.1 eV. Lone atoms' binding, nearly all on metals, had a median error of 26% (0.53 eV; always guessing the measured median gives 15%), too strong in 21 of 26, with the right sign in 48 of 62 changes over 0.1 eV. Whether the flat cluster of six is the lower gave the observed wetting in 50 of 59 pairs, and wrongly said 'wets' in 9 and 'does not wet' in 0, while guessing that metals alone are wetted gets 50. No nitride, silica or passivated face was among these. A search of twice the effort from another seed, on 25 random pairs of this sort, ended over 0.1 eV lower for 8 of 129 structures and as much higher for 1 (by at most 1.2 eV, or 11% of that one's binding against free atoms). It found 6 forms that the first hadn't, and missed 3. With a denser mesh (and a metal one layer thicker) or a wider sheet, the binding per atom of 12 clusters of four against free atoms moved by at most 0.09 eV (2%). Heaped less flat moved by at most 0.11 eV (10% of its mean size), but for one case whose new search missed the lowest heap, by 2.0 eV.", "doubts": ["Some of these results are doubtful; see the notes after them."], "note": "Its flat form's atoms differ in height by 1.0 Å, so that form isn't a level layer.", "energies_eV": {"heaped less flat, for the whole cluster (positive if flat is lower)": {"r²SCAN+rVV10": -3.25, "PBEsol": -3.43, "rev-vdW-DF2": -3.02, "HSE06+D3(BJ)": -2.78}, "binding per atom, against lone adatoms": {"r²SCAN+rVV10": -1.3, "PBEsol": -0.94, "rev-vdW-DF2": -1.15, "HSE06+D3(BJ)": -1.25}, "binding of the last atom, against a lone adatom": {"r²SCAN+rVV10": 0.23}, "energy per atom over the bulk metal": {"r²SCAN+rVV10": 3.1, "PBEsol": 2.89, "rev-vdW-DF2": 2.82}, "binding per atom, against free atoms": {"r²SCAN+rVV10": 5.25, "PBEsol": 6.25, "rev-vdW-DF2": 5.91, "HSE06+D3(BJ)": 5.18}, "binding against two clusters, of 4 and 2 atoms": {"r²SCAN+rVV10": 6.04, "PBEsol": 6.44, "rev-vdW-DF2": 5.88, "HSE06+D3(BJ)": 5.76}, "binding against two clusters, of 3 and 3 atoms": {"r²SCAN+rVV10": 5.85, "rev-vdW-DF2": 5.5}}, "agreement_on_the_sign": {"heaped less flat, for the whole cluster (positive if flat is lower)": "all 4 methods agree", "binding per atom, against lone adatoms": "all 4 methods agree"}, "reacted_over_the_lowest_intact_in_r²SCAN+rVV10_eV": -10.3, "structures_in_r²SCAN+rVV10": {"surface_cell_ang": [[14.74, 0.0], [7.37, 12.76]], "flat": {"shape": "planar", "raised_atoms": 0, "distances_between_neighbours_ang": [2.27, 2.27, 2.43, 2.43, 2.52, 2.62, 2.63, 2.76, 2.76], "each_atom's_nearest_in_the_slab_ang": ["Se 2.45", "Se 2.47", "Se 2.37", "Se 2.59", "Se 2.47", "Se 2.60"], "heights_over_the_clean_slab's_highest_atom_but_H_ang": [2.19, 1.99, 1.36, 2.38, 1.99, 2.38], "largest_move_of_a_slab_atom_but_H_ang": 0.52, "bader_charge_e": 1.82, "atoms'_Hirshfeld_moments_muB": [0.0, 0.5, 0.0, -0.3, 0.6, -0.4], "moment_of_the_cell_muB": 0.0, "highest_filled_and_lowest_empty_level_on_the_mesh_from_the_vacuum_eV": [-4.37, -4.2], "binding_within_the_cluster_lifted_off_and_frozen_eV": 20.64, "binding_of_that_frozen_cluster_to_the_slab_eV": 7.62, "distance_to_its_periodic_image_ang": 10.0, "atoms_from_its_middle_ang": ["W 0.00 -0.60 0.14", "W -2.36 0.82 -0.06", "W 0.00 1.78 -0.69", "W -2.28 -1.42 0.33", "W 2.36 0.82 -0.06", "W 2.28 -1.41 0.34"], "nearest_slab_atoms_ang": ["Se 0.00 -0.01 -2.24", "Se -3.64 0.49 -2.14", "Se 3.64 0.49 -2.14", "Se -1.97 -2.63 -1.94", "Se 1.97 -2.63 -1.94", "Se 1.77 3.61 -2.02", "Se -1.77 3.61 -2.02", "Pt 0.00 2.66 -3.50"]}, "heaped": {"shape": "three-dimensional", "raised_atoms": 3, "distances_between_neighbours_ang": [2.45, 2.46, 2.46, 2.51, 2.51, 2.52, 2.52, 2.52, 2.52, 2.89, 2.9, 2.9], "each_atom's_nearest_in_the_slab_ang": ["Se 2.44, Se 2.59, Se 2.60", "Se 4.01", "Se 4.01", "Se 2.44, Se 2.59, Se 2.59", "Se 4.01", "Se 2.44, Se 2.59, Se 2.60"], "heights_over_the_clean_slab's_highest_atom_but_H_ang": [1.27, 3.24, 3.24, 1.26, 3.24, 1.27], "largest_move_of_a_slab_atom_but_H_ang": 0.51, "bader_charge_e": 1.95, "atoms'_Hirshfeld_moments_muB": [0.1, 0.0, 0.0, 0.1, 0.0, 0.1], "moment_of_the_cell_muB": 0.5, "work_function_eV": 3.73, "binding_within_the_cluster_lifted_off_and_frozen_eV": 23.21, "binding_of_that_frozen_cluster_to_the_slab_eV": 8.3, "distance_to_its_periodic_image_ang": 11.8, "atoms_from_its_middle_ang": ["W 0.01 1.67 -0.98", "W 1.23 0.71 0.99", "W -1.23 0.70 0.99", "W -1.45 -0.84 -0.99", "W -0.01 -1.42 0.99", "W 1.45 -0.83 -0.98"], "nearest_slab_atoms_ang": ["Se 0.00 0.00 -2.77", "Se -1.84 -3.07 -2.24", "Se -3.58 -0.06 -2.24", "Se 1.74 3.13 -2.24", "Se 3.58 -0.06 -2.24", "Se -1.73 3.13 -2.24", "Se 1.84 -3.07 -2.24", "Pt -1.92 -1.11 -3.89", "Pt 0.00 2.22 -3.89", "Pt 1.93 -1.11 -3.89"]}, "reacted": {"shape": "three-dimensional", "distances_between_neighbours_ang": [2.54, 2.55, 2.55, 2.56, 2.56, 2.58, 2.6, 2.9, 2.93, 2.97, 2.99, 3.12], "each_atom's_nearest_in_the_slab_ang": ["Se 2.51, Pt 2.72, Pt 2.72, Se 2.73, Pt 2.84", "Se 2.53, Se 2.53, Se 2.58, Pt 2.66, Pt 2.69, Pt 2.75", "Se 2.47, Se 2.50, Se 2.53, Pt 2.80", "Se 2.54, Se 2.63, Se 2.64, Pt 2.89", "Se 2.49, Se 2.53, Se 2.57, Pt 2.67", "Se 2.52, Se 2.53, Se 2.61, Pt 2.65, Pt 2.67, Pt 2.87"], "heights_over_the_clean_slab's_highest_atom_but_H_ang": [-1.6, -1.08, 0.42, 0.1, 0.85, -0.69], "slab_bonds_parted": {"Pt–Se": 14}, "largest_move_of_a_slab_atom_but_H_ang": 2.42, "bader_charge_e": 5.48, "atoms'_Hirshfeld_moments_muB": [0.0, 0.0, 0.0, 0.0, 0.0, 0.0], "moment_of_the_cell_muB": 0.0, "highest_filled_and_lowest_empty_level_on_the_mesh_from_the_vacuum_eV": [-5.19, -4.97], "distance_to_its_periodic_image_ang": 10.4, "atoms_from_its_middle_ang": ["W -0.48 -0.71 -1.27", "W 2.17 0.85 -0.75", "W 0.19 1.38 0.76", "W 1.34 -1.26 0.43", "W -1.09 -1.26 1.18", "W -2.14 1.00 -0.35"], "nearest_slab_atoms_ang": ["Se 2.07 2.98 0.70", "Se 0.56 -0.17 2.69", "Se 0.01 -2.81 -2.57", "Se -1.66 3.09 0.97", "Se 2.22 1.01 -3.27", "Se 3.83 -0.40 0.69", "Se -3.38 -0.15 1.53", "Se -1.70 -3.68 0.73", "Se 1.88 -3.74 0.61", "Se -1.99 0.81 -2.95", "Pt -4.05 1.90 -1.95", "Pt 0.05 1.85 -2.00", "Pt -3.12 -1.47 -0.53", "Pt 4.15 2.09 -2.10", "Pt 1.92 -1.33 -2.40"]}}, "states_in_HSE06+D3(BJ)": {"flat": {"moment_of_the_cell_muB": 0.0, "highest_filled_and_lowest_empty_level_on_the_mesh_from_the_vacuum_eV": [-4.35, -4.0]}, "heaped": {"moment_of_the_cell_muB": -0.5, "work_function_eV": 3.64}, "clean slab": {"band_edges_from_the_vacuum_on_a_3x3_mesh_through_Gamma_eV": [-6.08, -4.12]}, "D3's_part_of_heaped_less_flat_which_can_jump_with_coordination_eV": 0.51}, "lone_adatom": {"binding_against_the_free_atom_eV": {"r²SCAN+rVV10": 6.55, "PBEsol": 7.19, "rev-vdW-DF2": 7.06, "HSE06+D3(BJ)": 6.42}, "in_r²SCAN+rVV10": {"each_atom's_nearest_in_the_slab_ang": ["Se 2.23, Pt 2.43, Pt 2.43, Pt 2.43"], "heights_over_the_clean_slab's_highest_atom_but_H_ang": [-0.31], "slab_bonds_parted": {"Pt–Se": 3}, "largest_move_of_a_slab_atom_but_H_ang": 1.92, "bader_charge_e": 1.45, "atoms'_Hirshfeld_moments_muB": [0.0], "moment_of_the_cell_muB": 0.0, "highest_filled_and_lowest_empty_level_on_the_mesh_from_the_vacuum_eV": [-5.82, -4.46]}}, "free_atom's_unpaired_electrons": {"r²SCAN+rVV10": 6.0, "PBEsol": 6.0, "rev-vdW-DF2": 6.0, "HSE06+D3(BJ)": 6.0}, "bulk_metal_cohesive_energy_eV": {"r²SCAN+rVV10": 8.35, "PBEsol": 9.14, "rev-vdW-DF2": 8.73}, "clean_slab_in_r²SCAN+rVV10": {"band_edges_from_the_vacuum_on_a_3x3_mesh_through_Gamma_eV": [-5.95, -4.36]}, "other_runs": "Those of the lone adatom, the clean slab and the other references are in this pair's record of two atoms, and each smaller cluster's in its own.", "notes_on_the_results": {"doubts": ["The lone adatom has reacted with the surface and this cluster hasn't, so its bindings against lone adatoms include the cost of undoing that, and don't say how atoms bind when they meet on the intact surface.", "With 6 W a learned potential gave a lower structure that came too near its periodic image, such as an endless chain, so a larger cell may hold a lower and longer shape.", "No structure on an intact surface was found with 1 W, so the energies use the reacted one, and include its reaction.", "With 2, 3, 4, 5 and 6 W a reacted structure lies lower in r²SCAN+rVV10, so the intact ones that the energies use are only metastable.", "The program questioned the state or energy of the flat cluster in HSE06+D3(BJ) (dispersion_reference_change)."]}, "run_times": ["relaxations with a learned potential, and not DFT, 5 runs (54 atoms): 1 to 28 s each on one shared H100.", "search for a cluster's structures on the learned potential PET-MAD-S v1.6.0 (54 atoms): 366 s on 8 vCPUs (Intel Xeon).", "search for a cluster's structures on the learned potential PET-OMat-S v1.0.0 (54 atoms): 248 s on 8 vCPUs (AMD EPYC).", "r²SCAN+rVV10 points of a first look at a cluster, in the DFT code, 12 runs (54 atoms): 293 to 1,034 s each on 8 vCPUs (AMD EPYC, AMD EPYC 9755, Intel Xeon).", "r²SCAN+rVV10 points of a first look at a cluster (first steps chosen on PET-MAD-S v1.6.0, corrected to them), in the DFT code, 8 runs (54 atoms): 394 to 1,307 s each on 8 vCPUs (AMD EPYC, Intel Xeon).", "r²SCAN+rVV10 points of a first look at a cluster (first steps chosen on PET-OMat-S v1.0.0, corrected to them), in the DFT code, 4 runs (54 atoms): 372 to 926 s each on 8 vCPUs (AMD EPYC, AMD EPYC 9755, Intel Xeon).", "r²SCAN+rVV10 points that relax a cluster, in the DFT code, 4 runs (54 atoms): 308 to 568 s each on 8 vCPUs (AMD EPYC, Intel Xeon).", "r²SCAN+rVV10 points that relax a cluster (first steps chosen on PET-MAD-S v1.6.0, corrected to them), in the DFT code, 2 runs (54 atoms): 729 to 1,492 s each on 8 vCPUs (AMD EPYC 9755, Intel Xeon).", "r²SCAN+rVV10 points that relax a cluster, with the search for lower states, in the DFT code, 5 runs (54 atoms): 580 to 4,568 s each on 16 vCPUs (AMD EPYC, Intel Xeon, Intel Xeon 6975P-C, Intel Xeon Platinum 8488C).", "PBEsol points that relax a cluster, with the search for lower states, in the DFT code, 2 runs (54 atoms): 295 to 707 s each on 16 vCPUs (AMD EPYC, AMD EPYC 9755).", "rev-vdW-DF2 points that relax a cluster, with the search for lower states, in the DFT code, 2 runs (54 atoms): 498 to 987 s each on 16 vCPUs (AMD EPYC, Intel Xeon).", "HSE06+D3(BJ) single point of a cluster on its slab, with the search for lower states, in the DFT code, 2 runs (54 atoms): 1,246 to 3,316 s each on 32 vCPUs (AMD EPYC, Intel Xeon).", "r²SCAN+rVV10 single points of a cluster lifted off its slab, with the search for lower states, in the DFT code, 2 runs (6 atoms): 462 to 887 s each on 8 vCPUs (AMD EPYC 9755)."]}